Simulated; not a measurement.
{"formula": "SrAs2O4", "space_group": "C2/m", "property": "dielectric response", "method": {"name": "r²SCAN perturbation theory for the field, and r²SCAN+rVV10 finite displacements for the vibrations, at 0 K", "program": "dft", "known_error": "In our tests against measurements, in r²SCAN, electronic permittivities of main-group and closed-shell compounds were typically 4% too high (65 crystals)."}, "notes": ["The indices and the reflectance, at normal incidence, hold well below the gap and above the vibrations, and the polarisability is by Clausius and Mossotti's relation. A single permittivity is a mean over directions, and the single index and the reflectance follow from the mean electronic permittivity. The principal indices are listed lowest first, and the birefringence is their spread.", "Tensors have x along a and y in the plane of a and b, and a Born tensor is that of the atom at its site's listed position, with a row for each direction of the field. An element's sites are numbered in the structure's order.", "The listed frequencies are harmonic, at Γ and transverse, with each degenerate set given once, and a negative one is imaginary. Stability away from Γ wasn't calculated.", "The remaining notes are on the crystal's structure and ground state.", "The gap in r²SCAN+rVV10 is typically 20 to 30% too narrow, by our tests."], "caution": "Some of these results are doubtful; see the notes after them.", "values": {"static_permittivity": null, "electronic_permittivity": 3.52, "ionic_permittivity": null, "refractive_index": 1.88, "principal_refractive_indices": [1.729, 1.767, 2.112], "birefringence": 0.383, "reflectance_below_the_gap": 0.093, "electronic_polarisability_Å3_per_formula_unit": 13.0, "static_permittivity_tensor": null, "electronic_permittivity_tensor": [[3.1, 0, 0.04], [0, 4.46, 0], [0.04, 0, 3.01]], "born_charges_e": [{"site": "Sr", "mean": 2.46, "tensor": [[2.43, 0, 0.06], [0, 2.48, 0], [0.01, 0, 2.45]]}, {"site": "As1", "mean": 2.99, "tensor": [[2.01, 0, 0.43], [0, 4.79, 0], [0.62, 0, 2.19]]}, {"site": "As2", "mean": 3.02, "tensor": [[2.36, 0, -0.09], [0, 4.86, 0], [-0.4, 0, 1.84]]}, {"site": "O1", "mean": -2.4, "tensor": [[-0.83, 0, -0.11], [0, -4.58, 0], [0.24, 0, -1.79]]}, {"site": "O2", "mean": -1.88, "tensor": [[-2.3, 0, -0.43], [0, -1.53, 0], [-1.07, 0, -1.81]]}, {"site": "O3", "mean": -1.82, "tensor": [[-2.62, 0, 0.1], [0, -1.58, 0], [0.77, 0, -1.26]]}, {"site": "O4", "mean": -2.37, "tensor": [[-1.04, 0, 0.05], [0, -4.45, 0], [-0.17, 0, -1.62]]}], "infrared_active_frequencies_cm-1": [-297, -89, 95, 129, 148, 176, 239, 252, 273, 322, 327, 357, 441, 539, 597, 620, 741, 754], "permittivity_that_each_adds": null, "other_optical_frequencies_cm-1": [-296, -96, 55, 78, 99, 127, 134, 145, 182, 217, 242, 277, 328, 335, 368, 441, 539, 600, 612, 744, 818], "highest_polar_longitudinal_frequency_cm-1": 820}, "structure": {"cell": {"a": 17.894, "b": 4.121, "c": 6.495, "beta": 94.86}, "sites": [["Sr", "4i", 0.2469, 0, 0.249], ["As", "4i", 0.093, 0, 0.7891], ["As", "4i", 0.4069, 0, 0.5669], ["O", "4i", 0.1007, 0, 0.5106], ["O", "4i", 0.1853, 0, 0.8927], ["O", "4i", 0.3139, 0, 0.6198], ["O", "4i", 0.3963, 0, 0.2854]], "relaxed_in": "r²SCAN+rVV10", "starting_structure": "a guess, made by putting other elements into another crystal's structure, and relaxing or resizing it with learned potentials"}, "ground_state": {"method": "r²SCAN+rVV10", "program": "dft", "energy_above_hull_meV_per_atom": 65, "magnetic_order": "none"}, "notes_on_the_results": {"notes": ["Light that passes straight through the layers has indices of 1.732 and 2.112, which differ by 0.380.", "The static permittivity is too unsure to count as a result. A vibration at Γ is imaginary, at 297i cm⁻¹, so in r²SCAN+rVV10 the crystal would distort, unless zero-point motion or heat holds it. The ions' response holds only at a minimum. Moving the atoms along the vibration at 297i cm⁻¹ would lower the space group to C2. From the electrons and the real vibrations alone, the static permittivity would be 6.81 along b, and from 5.23 to 5.71 in the plane of a and c, with a mean of 5.92. That leaves out a polar vibration that came out imaginary or at zero, so a real crystal's value may be far higher for a field along that vibration's dipole.", "The lowest optical vibration's kinetic energy is 78% O and 22% As, and the highest one's 85% O and 15% As.", "By site, the lowest vibration's kinetic energy is 39% O1, 37% O4, 12% As2 and 10% As1.", "The structure's symmetry forbids piezoelectricity.", "The remaining notes are on the crystal's structure and ground state.", "Another structure of this formula, one built by analogy with a form of SrBi₂O₄, in space group C2, lies 52 meV per atom below the crystal."]}, "run_times": {"this_property": ["r²SCAN+rVV10 finite-difference Γ-point phonons with their ground state (14 atoms, 36 k-points): 2.1 min on 16 vCPUs (Intel Xeon).", "r²SCAN DFPT permittivity and Born charges with their ground state (14 atoms, 36 k-points, 135-point k-mesh for the density and further k-points of its own for the field's response): 32 s on 16 vCPUs (AMD EPYC).", "Together these used 42 vCPU-minutes."]}}